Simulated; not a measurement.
{"formula": "Zr2(PO4)2(SeO4)", "space_group": "Cc", "property": "surface energy and band edges", "of": {"face": "(1 0 -1)", "terminations": ["O, with Se at 1.58 Å beneath it as cut", "O, with O at 0.26 Å, O at 0.75 Å, P at 1.00 Å and O at 1.72 Å beneath it as cut"]}, "method": {"name": "r²SCAN on a slab", "program": "dft"}, "notes": ["The cut isn't flat, but goes round some atoms.", "The cut breaks 6.9 Zr–O (1.98 to 2.20 Å) bonds per nm², for the two new faces together.", "The slab's two sides differ, so its energy and stress are their means, and any pair of numbers is in the order of the terminations.", "The slab is bare and stoichiometric. A learned potential (PET-OMat) chose its cut.", "The remaining notes are on the crystal's structure and ground state.", "The gap in r²SCAN is typically 20 to 30% too narrow, by our tests."], "caution": "Some of these results are doubtful; see the notes after them.", "values": {"mean_surface_energy_J_per_m2": null, "ionisation_energy_eV": null, "electron_affinity_eV": null}, "structure": {"cell": {"a": 15.538, "b": 9.019, "c": 9.275, "beta": 124.07}, "sites": [["Zr", "4a", 0, 0.2306, 0], ["Zr", "4a", 0.2155, 0.2543, 0.6441], ["P", "4a", 0.1124, 0.0274, 0.8272], ["P", "4a", 0.2472, 0.3933, 0.3257], ["Se", "4a", 0.4588, 0.0964, 0.8075], ["O", "4a", 0.0332, 0.068, 0.1702], ["O", "4a", 0.0485, 0.1234, 0.8715], ["O", "4a", 0.0617, 0.3231, 0.4692], ["O", "4a", 0.1473, 0.3209, 0.1747], ["O", "4a", 0.1702, 0.1279, 0.7764], ["O", "4a", 0.1859, 0.072, 0.4809], ["O", "4a", 0.2422, 0.4389, 0.7904], ["O", "4a", 0.2549, 0.368, 0.4967], ["O", "4a", 0.3447, 0.3296, 0.3446], ["O", "4a", 0.3646, 0.1668, 0.8156], ["O", "4a", 0.463, 0.0821, 0.3317], ["O", "4a", 0.4433, 0.127, 0.6218]], "relaxed_in": "r²SCAN", "starting_structure": "a guess, made by putting other elements into another crystal's structure, and relaxing or resizing it with learned potentials", "slab": {"atoms": 170, "thickness_A": 23.2, "surface_cell": {"a": 9.02, "b": 12.88, "gamma": 90.0}}}, "ground_state": {"method": "r²SCAN", "program": "dft", "energy_above_hull_meV_per_atom": 0, "magnetic_order": "none"}, "notes_on_the_results": {"notes": ["As cut, the slab has an electric field inside, from a polar cut or from charge that passes between its sides, and it wasn't relaxed. Another termination of this face needn't have one. Such a field tilts a slab's levels, and makes its energy depend on its thickness. So its figures are unreliable, and none is given as a value."], "on_the_method": {"known_error": "None applies, since it gives no value."}}, "run_times": {"this_property": ["The learned potential PET-OMat, first guess at the structure, which DFT may not use (34 atoms): 16 s on 4 vCPUs (AMD EPYC).", "The learned potential PET-OMat, screening and relaxations of candidate slabs, 6 runs: from 2.7 min (at most 128 atoms, 1 face) to 19 min (at most 128 atoms, 13 faces) on 16 vCPUs (AMD EPYC), summing to 41 min.", "r²SCAN single point, 21 runs: from 18 s (34 atoms, 36 k-points) to 13 min (170 atoms, 35 k-points, cell with vacuum) on 16 vCPUs (Intel Xeon), summing to 79 min.", "r²SCAN relaxation in a fixed cell, 2 runs (4 k-points, cell with vacuum, 7 steps): 54 s (68 atoms) and 63 s (102 atoms) on 16 vCPUs (Intel Xeon).", "r²SCAN single point with band energies (102 atoms, 9 k-points, bands at 20 k-points, cell with vacuum): 3.8 min on 16 vCPUs (Intel Xeon).", "r²SCAN single point with band energies, 2 runs (34 atoms, bands at 1 k-point): 29 s (12 k-points) and 34 s (16 k-points) on 4 vCPUs (Intel Xeon).", "HSE06 single point with band energies (34 atoms, 12 k-points, bands at 1 k-point): 83 s on 16 vCPUs (Intel Xeon).", "HSE06 single point (68 atoms, 4 k-points, cell with vacuum): 3.0 min on 16 vCPUs (Intel Xeon).", "Together these used 35 vCPU-hours.", "These runs were for 6 cuts of its faces together."]}}